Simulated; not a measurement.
{"material": "amorphous Ge₃₃Si₁₉Se₄₈", "family": "chalcogenide glasses", "design": {"Ge": 33, "As": 0, "Sb": 0, "Si": 19, "Ga": 0, "chalcogens": {"Se": 100}}, "nominal_atomic_percent": {"Ge": 33, "Si": 19, "Se": 48.0}, "method": "One small cell of this glass, which a learned potential quenched from the melt. r²SCAN-D3 in the DFT code relaxed the atoms without spin, in a cell whose volume the potential had set, and HSE06 was run on the result. A gap lies between a cell's highest filled and lowest empty levels at Γ. The gap without tail states leaves about four orbitals per hundred atoms out of each band. The formation energy is from the elements' crystals, with no correction. The quench is many orders of magnitude faster than any real melt's, and the glass has no hydrogen or pores, so a deposited film may be denser or lighter. This composition may crystallise or unmix when it is really melted. In tests r²SCAN-D3 lowered the potential's resting cells by 20 to 75 meV/atom, so the potential's structures are approximate.", "check_against_measurements": "None of these values has been checked against measurements.", "atoms_in_the_cell": {"Ge": 26, "Se": 38, "Si": 15}, "shows_crystalline_order": false, "formation_energy_ev_per_atom": -0.146, "r2scan_gap_ev": 0.85, "r2scan_gap_without_tail_states_ev": 1.5, "hse06_gap_ev": 1.152, "hse06_gap_without_tail_states_ev": 1.921, "relaxation": {"converged": true, "steps": 12, "energy_change_ev": -2.72, "largest_force_left_ev_per_angstrom": 0.039}, "structure_from_the_learned_potential": {"cubic_cell_side_angstrom": 13.02, "positions_angstrom": {"Ge": [[5.689, 6.768, 10.455], [9.362, 3.909, 7.66], [5.402, 0.872, 12.152], [9.109, 4.202, 2.356], [8.317, 3.809, 11.134], [3.444, 0.336, 10.621], [11.284, 9.306, 1.137], [5.248, 6.171, 5.009], [10.141, 0.354, 4.482], [6.036, 10.579, 8.867], [9.066, 6.252, 8.392], [11.433, 2.971, 10.802], [4.567, 8.493, 5.628], [7.923, 3.632, 5.528], [6.634, 6.668, 8.186], [12.969, 11.165, 1.661], [9.316, 6.084, 10.807], [5.738, 2.071, 4.972], [3.021, 11.601, 4.537], [6.472, 8.923, 7.149], [2.75, 12.871, 2.352], [12.698, 0.209, 4.682], [7.657, 7.843, 11.577], [12.61, 12.803, 7.144], [10.046, 8.466, 7.657], [13.017, 0.899, 10.671]], "Se": [[8.001, 7.182, 0.867], [12.17, 0.453, 1.272], [3.319, 2.332, 5.578], [8.478, 0.267, 2.028], [8.623, 9.907, 6.123], [12.244, 8.749, 6.78], [10.353, 10.44, 9.345], [2.111, 11.306, 0.69], [7.088, 12.15, 11.99], [7.517, 5.568, 4.123], [2.469, 8.177, 6.818], [3.88, 11.41, 8.176], [0.403, 10.963, 4.112], [9.588, 2.026, 12.037], [7.243, 12.574, 8.403], [9.806, 10.592, 12.721], [5.171, 2.764, 2.502], [0.677, 1.457, 8.392], [12.995, 7.635, 11.609], [1.678, 4.971, 9.498], [5.964, 12.622, 4.83], [10.139, 10.024, 3.19], [4.234, 9.655, 12.021], [10.216, 0.465, 7.172], [5.237, 5.01, 7.096], [4.207, 2.051, 8.994], [6.652, 10.246, 2.026], [3.356, 5.677, 3.627], [2.067, 2.098, 11.879], [10.859, 5.884, 2.842], [7.609, 2.978, 9.029], [3.123, 5.736, 12.956], [0.96, 10.293, 9.763], [10.013, 2.861, 4.34], [6.342, 3.628, 12.569], [12.336, 4.167, 12.744], [3.848, 9.512, 3.619], [1.184, 3.355, 2.535]], "Si": [[10.31, 7.04, 1.008], [3.196, 3.495, 10.384], [2.019, 6.601, 11.116], [2.825, 9.454, 8.656], [4.781, 0.685, 1.487], [8.774, 11.007, 1.683], [11.344, 6.101, 12.116], [6.395, 12.436, 2.6], [3.183, 3.421, 3.634], [9.099, 11.543, 7.722], [0.778, 1.145, 2.732], [6.354, 10.081, 11.211], [4.717, 4.858, 11.523], [12.424, 10.57, 8.129], [3.724, 8.127, 10.373]]}}, "structure_relaxed_by_dft": {"cubic_cell_side_angstrom": 13.02, "positions_angstrom": {"Ge": [[5.71, 6.677, 10.384], [10.292, 3.48, 8.277], [5.121, 0.651, 12.112], [9.094, 4.01, 2.295], [8.281, 3.826, 11.009], [3.255, 0.341, 10.248], [11.197, 9.356, 1.266], [5.088, 6.202, 5.033], [9.709, 0.387, 4.599], [6.25, 10.478, 8.889], [9.391, 5.968, 8.011], [11.288, 2.792, 10.65], [4.598, 8.545, 5.684], [7.567, 3.892, 5.757], [6.865, 6.442, 8.184], [12.998, 11.056, 1.648], [9.331, 6.154, 10.513], [5.565, 2.183, 4.939], [2.736, 11.527, 4.747], [6.63, 8.761, 7.205], [2.729, 12.686, 2.518], [12.383, 0.189, 4.529], [7.635, 7.805, 11.506], [12.708, 12.858, 7.002], [10.039, 8.422, 8.278], [12.963, 0.828, 10.712]], "Se": [[8.055, 7.286, 0.82], [12.159, 0.289, 1.217], [3.106, 2.191, 5.424], [8.497, 0.313, 1.982], [8.814, 9.691, 6.425], [12.194, 8.733, 7.101], [10.764, 11.133, 9.598], [2.127, 11.125, 0.761], [7.083, 12.139, 12.055], [7.223, 5.731, 4.051], [2.497, 8.263, 6.913], [4.194, 11.372, 8.08], [0.254, 10.933, 4.098], [9.45, 2.107, 12.102], [7.419, 12.513, 8.511], [9.779, 10.62, 12.808], [5.017, 2.811, 2.473], [0.841, 1.314, 8.391], [0.027, 7.768, 11.394], [1.76, 5.159, 9.279], [6.093, 12.836, 4.938], [10.043, 10.006, 3.277], [4.402, 9.544, 12.188], [10.365, 0.659, 7.245], [5.224, 4.988, 7.088], [4.315, 2.127, 8.852], [6.629, 10.335, 2.264], [3.141, 5.692, 3.741], [1.98, 2.179, 11.675], [10.764, 5.771, 2.72], [7.916, 3.004, 8.815], [3.074, 5.725, 12.891], [1.188, 10.57, 9.767], [9.78, 2.947, 4.437], [6.191, 3.359, 12.344], [12.313, 4.272, 12.279], [3.774, 9.531, 3.729], [1.053, 3.291, 2.392]], "Si": [[10.356, 7.053, 0.894], [3.124, 3.532, 10.161], [2.026, 6.65, 11.033], [2.963, 9.557, 8.714], [4.69, 0.654, 1.566], [8.734, 11.04, 1.755], [11.338, 6.248, 11.909], [6.407, 12.568, 2.7], [2.981, 3.437, 3.571], [9.367, 11.671, 7.816], [0.731, 1.036, 2.719], [6.432, 10.065, 11.263], [4.612, 4.775, 11.434], [12.549, 10.699, 8.193], [3.776, 8.175, 10.437]]}}, "run_times": ["a learned potential's quench at 0.5 K/ps in LAMMPS, 4 melts to a run, 4 runs (400 atoms): 5,971 to 6,049 s each on 4 vCPUs (AMD EPYC).", "a learned potential's quench of 6 small cells in LAMMPS (79 atoms): 256 s on 4 vCPUs (AMD EPYC).", "r²SCAN-D3 relaxation, 6 runs (79 atoms): 85 to 269 s each on 16 vCPUs (AMD EPYC, Intel Xeon).", "r²SCAN-D3 single point, 6 runs (79 atoms): 10 to 18 s each on 16 vCPUs (AMD EPYC, Intel Xeon).", "HSE06 single point, 6 runs (79 atoms): 24 to 46 s each on 16 vCPUs (AMD EPYC)."]}